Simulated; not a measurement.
{"formula": "V11Al", "space_group": "Immm", "property": "magnetocrystalline anisotropy and orbital moments", "method": {"name": "r²SCAN with spin–orbit coupling, in the projected form, by second variation, summed by tetrahedra, without the spins' canting", "program": "dft", "known_error": "On 20 ferromagnetic metals in our tests, given their measured structures and orders, it had the measured easy direction for 16 and the anisotropy constant within a factor of two for 10, but another order can reverse its sign. r²SCAN has no unique form for spins that can tilt. On 60 random magnets with small cells, in the DFT code but with smearing, older PAW data and coarser k-meshes, the spin–orbit part in its multicollinear form, which we trust less, differed from the projected form's by a median of 21%, and had the other sign for 6."}, "notes": ["In the calculated order, spins are opposed in all of the V2–V2 pairs at 2.80 Å and in all of the V5–V5 pairs at 2.91 Å. An element's sites are numbered as they come in the structure. The real crystal's pattern can be another.", "The anisotropy is for 0 K, and includes the dipolar energy. We haven't tested the orbital moments against measurements.", "The remaining notes are on the crystal's structure and ground state.", "r²SCAN can give a metal moments that are too large, or that the real one lacks, and can choose the wrong order."], "structure": {"cell": {"a": 4.263, "b": 6.03, "c": 12.776}, "sites": [["V", "2a", 0, 0, 0], ["V", "4h", 0, 0.268, 0.5], ["V", "4i", 0, 0, 0.3375], ["V", "4j", 0.5, 0, 0.1683], ["V", "8l", 0, 0.2431, 0.1725], ["Al", "2d", 0.5, 0, 0.5]], "relaxed_in": "r²SCAN", "starting_structure": "a guess, made by putting other elements into another crystal's structure, and relaxing or resizing it with learned potentials"}, "values": {"anisotropy_constant_MJ_per_m3": 0.014, "anisotropy_energy_meV_per_magnetic_atom": 0.0024, "easy_axis": "a", "hard_axis": "c", "direction_is_clear_of_the_k_point_error": false, "orbital_moments_μB": {"spins along a": {"V2": -0.017, "V5": -0.013}, "spins along b": {"V2": -0.016, "V5": -0.013}}}, "ground_state": {"method": "r²SCAN", "program": "dft", "energy_above_hull_meV_per_atom": null, "magnetic_order": "antiferromagnetic"}, "notes_on_the_results": {"notes": ["Spin–orbit coupling is added to the collinear state by second variation. In r²SCAN the spin moments within atomic spheres are V2 ±1.24, V5 ±0.99 μB.", "The easiest direction comes out as a. Spins along b cost 0.0024 meV per magnetic atom more, and along c, the hardest, 0.0053. The barrier between the first two is K = 0.0141 MJ/m³, to within about 0.0316 from the k-points and how they are summed. K is too near its error, so which direction is easier isn't settled.", "In meV per magnetic atom, the energy along b less that along a is made of +0.0019 from spin–orbit coupling in second variation with smearing, −0.0002 from removing the smearing and +0.0007 from the dipolar fields between the atoms (without a sample's shape). Half the change in each element's spin–orbit energy is V +0.0018, Al +0.0000. That splits what two elements cause together equally between them, and would add up to the first part if second order were exact.", "Orbital moments are means over a site's atoms, projected on orthogonalised (Löwdin) atomic orbitals, in second variation, and positive where parallel to the atom's spin.", "The dipolar part is summed over the spin density of the run without spin–orbit coupling. It leaves out each atom's field on itself, taking an atom to be all the points that lie nearest to it.", "In its projected form, r²SCAN sees the spin density only along the direction that is being tested, so a tilt of the spins away from that direction has no exchange field. Symmetry lets the spins cant when they lie along some of these directions. The projected form leaves out the energy of that canting, which can exceed the whole anisotropy, and reverse its sign.", "The finest k-mesh has 1,944 points. The directions' energies are summed on it by tetrahedra, which have no smearing but converge more slowly with the k-mesh. The density, the spin and orbital moments and the elements' shares have a Gaussian smearing of 0.1 eV. The PAW data and the cutoff, of 429 eV, are the defaults of the DFT code.", "The remaining notes are on the crystal's structure and ground state.", "The energy above the hull isn't given."]}, "run_times": {"this_property": ["r²SCAN single point (12 atoms, 243 k-points, spin-polarised): 2.1 min on 4 vCPUs (Intel Xeon).", "NumPy and SciPy, dipolar sum over the spin density: 12 s on 4 vCPUs (Intel Xeon).", "r²SCAN single point with force-theorem magnetic anisotropy, continued from the converged state (12 atoms, 243 k-points, 1,944-point k-mesh for the non-self-consistent bands, spin-polarised): 20 min on 4 vCPUs (Intel Xeon).", "Together these used 90 vCPU-minutes."]}}